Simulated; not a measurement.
{"formula": "Y2Ni3P4", "space_group": "P-4m2", "property": "plasma frequency and Fermi velocity", "method": {"name": "r²SCAN", "program": "The DFT code and BoltzTraP2 26.3.1", "known_error": "In our tests on 28 metals, its plasma frequencies missed the measured ones by 13% in the median and were mostly too high, most of all in the magnets Fe and FeSn, at 1.7 and 2.6 times the measured."}, "notes": ["BoltzTraP2 interpolated the bands from 936 irreducible k-points. The sums over the Fermi surface are at 300 K, without spin–orbit coupling. The plasma frequency is Drude's, unscreened. All electrons are taken to have one mean free path λ, which isn't calculated. Correlations that make electrons heavier are left out."], "structure": {"cell": {"a": 3.85, "c": 9.174}, "sites": [["Y", "2g", 0, 0.5, 0.2618], ["Ni", "1a", 0, 0, 0], ["Ni", "1b", 0.5, 0.5, 0], ["Ni", "1c", 0.5, 0.5, 0.5], ["P", "2g", 0, 0.5, 0.623], ["P", "2g", 0, 0.5, 0.8727]], "relaxed_in": "r²SCAN", "starting_structure": "a guess, made by putting other elements into another crystal's structure, and relaxing or resizing it with learned potentials"}, "values": {"plasma_frequency_eV": 3.42, "rms_fermi_velocity_1e5_m_per_s": 4.57, "resistivity_times_mean_free_path_1e-16_ohm_m2": 20.5, "lowest_plasma_frequency_eV": 2.63, "highest_plasma_frequency_eV": 3.76, "resistivity_times_mean_free_path_along_best_axis_1e-16_ohm_m2": 17.7, "resistivity_times_mean_free_path_along_worst_axis_1e-16_ohm_m2": 29.9}, "ground_state": {"method": "r²SCAN", "program": "dft", "energy_above_hull_meV_per_atom": 2, "magnetic_order": "none"}, "notes_on_the_results": {"notes": ["The plasma frequency is 3.76 eV in the ab plane and 2.63 along c, with a root mean square of 3.42. On their own k-mesh, these sums have 0.33 states per eV and atom at the Fermi level.", "The resistivity times λ is 17.7 × 10⁻¹⁶ Ω m² in the ab plane and 29.9 along c, with a harmonic mean of 20.5."]}, "run_times": {"this_property": ["r²SCAN single point with band energies, 2 runs (9 atoms, 294 k-points): 17 s (bands at 72 k-points) and 23 s (bands at 147 k-points) on 4 vCPUs (AMD EPYC).", "r²SCAN single point with band energies, 5 runs (9 atoms, 294 k-points): from 14 s (bands at 360 k-points) to 21 s (bands at 936 k-points) on 16 vCPUs (AMD EPYC), summing to 87 s.", "BoltzTraP2, band interpolation and Boltzmann transport, 4 runs (9 atoms, 4 bands): from 3 s (72 irreducible k-points) to 6 s (936 irreducible k-points) on 4 vCPUs (Intel Xeon), summing to 16 s.", "Together these used 27 vCPU-minutes."]}}